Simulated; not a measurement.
{"series": "Ordered monolayers: R = phenyl; α-quartz SiO₂(0001) with 9.7 geminal silanols per nm²; 3.25 molecules per nm²", "what_changes": "the head", "about": "These values are gathered from the members' own records, and the series may have further members that aren't given here. A pair of members is compared in the methods that have both. The methods disagree on it if two put it in opposite orders, each by more than any stated margin, and it's otherwise too close to tell if one is within that margin. Signs are counted likewise. A percentage is null where the mean size is within the margin. Agreement between methods doesn't show that they're right.", "quantities": [{"quantity": "the energy of the equation, per molecule, in eV", "methods_and_checks": ["Plane-wave PAW DFT in VASP 6.6.1, at 0 K with no vibrations. rev-vdW-DF2 relaxed the structures, and r²SCAN+rVV10, optB88-vdW and BEEF-vdW are single points on those. These calculations missed our marks against measured monolayers, as their changes of work function are off by 69 to 87%, mostly too negative, and their energies are unchecked. A second, harder search of 55 random layers found a packing over 0.1 eV lower for 3 of them, by up to 0.3 eV (16%). It moved their changes of work function, which depend strongly on the packing, by about 0.14 eV (12%) on average, and by up to 1.6 eV."], "members": [{"member": "O–H* + R–Si(OH)₃ → O–Si(OH)₂R* + H₂O", "rev-vdW-DF2": -0.64, "r²SCAN+rVV10": -0.72, "optB88-vdW": -0.88, "BEEF-vdW": -0.36}, {"member": "O–H* + R–SiMe₂(NMe₂) → O–SiMe₂R* + HNMe₂", "note": "This layer is overcrowded: in rev-vdW-DF2 that of 2.44 per nm², at -0.74 eV a molecule, is lower even per area. One of the face's O has moved by 0.9 Å under the layer, and the values include that change of the face.", "rev-vdW-DF2": -0.18, "r²SCAN+rVV10": -0.32, "optB88-vdW": -0.45, "BEEF-vdW": 0.11}], "agreement": {"margin": 0.1, "all methods": {"on_each_member's_sign": {"agree": 1, "disagree": 1}, "on_each_pair's_order": {"agree": 1, "disagree": 0}}, "r²SCAN+rVV10 against rev-vdW-DF2": {"on_each_member's_sign": {"agree": 2, "disagree": 0}, "on_each_pair's_order": {"agree": 1, "disagree": 0}, "mean_difference": -0.11, "mean_absolute_difference_as_percent_of_the_mean_size": 26.8, "mean_absolute_difference_in_changes_between_members_as_percent_of_their_mean_size": 13.0}, "optB88-vdW against rev-vdW-DF2": {"on_each_member's_sign": {"agree": 2, "disagree": 0}, "on_each_pair's_order": {"agree": 1, "disagree": 0}, "mean_difference": -0.255, "mean_absolute_difference_as_percent_of_the_mean_size": 62.2, "mean_absolute_difference_in_changes_between_members_as_percent_of_their_mean_size": 6.5}, "BEEF-vdW against rev-vdW-DF2": {"on_each_member's_sign": {"agree": 1, "disagree": 1}, "on_each_pair's_order": {"agree": 1, "disagree": 0}, "mean_difference": 0.285, "mean_absolute_difference_as_percent_of_the_mean_size": 69.5, "mean_absolute_difference_in_changes_between_members_as_percent_of_their_mean_size": 2.2}}}, {"quantity": "the change of work function, in eV", "methods_and_checks": ["Plane-wave PAW DFT in VASP 6.6.1, at 0 K with no vibrations. rev-vdW-DF2 relaxed the structures, and r²SCAN+rVV10, optB88-vdW and BEEF-vdW are single points on those. These calculations missed our marks against measured monolayers, as their changes of work function are off by 69 to 87%, mostly too negative, and their energies are unchecked. A second, harder search of 55 random layers found a packing over 0.1 eV lower for 3 of them, by up to 0.3 eV (16%). It moved their changes of work function, which depend strongly on the packing, by about 0.14 eV (12%) on average, and by up to 1.6 eV."], "members": [{"member": "O–H* + R–Si(OH)₃ → O–Si(OH)₂R* + H₂O", "rev-vdW-DF2": -1.48, "r²SCAN+rVV10": -1.49, "optB88-vdW": -1.48, "BEEF-vdW": -1.46}, {"member": "O–H* + R–SiMe₂(NMe₂) → O–SiMe₂R* + HNMe₂", "note": "This layer is overcrowded: in rev-vdW-DF2 that of 2.44 per nm², at -0.74 eV a molecule, is lower even per area. One of the face's O has moved by 0.9 Å under the layer, and the values include that change of the face.", "rev-vdW-DF2": -1.47, "r²SCAN+rVV10": -1.48, "optB88-vdW": -1.48, "BEEF-vdW": -1.45}], "agreement": {"margin": 0.3, "all methods": {"on_each_member's_sign": {"agree": 2, "disagree": 0}, "on_each_pair's_order": {"agree": 0, "disagree": 0, "too_close_to_tell": 1}}, "r²SCAN+rVV10 against rev-vdW-DF2": {"on_each_member's_sign": {"agree": 2, "disagree": 0}, "on_each_pair's_order": {"agree": 0, "disagree": 0, "too_close_to_tell": 1}, "mean_difference": -0.01, "mean_absolute_difference_as_percent_of_the_mean_size": 0.7, "mean_absolute_difference_in_changes_between_members_as_percent_of_their_mean_size": null}, "optB88-vdW against rev-vdW-DF2": {"on_each_member's_sign": {"agree": 2, "disagree": 0}, "on_each_pair's_order": {"agree": 0, "disagree": 0, "too_close_to_tell": 1}, "mean_difference": -0.005, "mean_absolute_difference_as_percent_of_the_mean_size": 0.3, "mean_absolute_difference_in_changes_between_members_as_percent_of_their_mean_size": null}, "BEEF-vdW against rev-vdW-DF2": {"on_each_member's_sign": {"agree": 2, "disagree": 0}, "on_each_pair's_order": {"agree": 0, "disagree": 0, "too_close_to_tell": 1}, "mean_difference": 0.02, "mean_absolute_difference_as_percent_of_the_mean_size": 1.4, "mean_absolute_difference_in_changes_between_members_as_percent_of_their_mean_size": null}}}]}